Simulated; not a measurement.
{"series": "Whole layers on Pt(110)", "what_changes": "the metal", "about": "These values are gathered from the members' own records, and the series may have further members that aren't given here. A pair of members is compared in the methods that have both. The methods disagree on it if two put it in opposite orders, each by more than any stated margin, and it's otherwise too close to tell if one is within that margin. Signs are counted likewise. A percentage is null where the mean size is within the margin. Agreement between methods doesn't show that they're right.", "quantities": [{"quantity": "layer 1's energy per atom over the bulk metal, in eV", "methods_and_checks": ["Slab DFT in our DFT code, on pseudomorphic layers in the face's smallest cell, whose stacking r²SCAN+rVV10 chose and each method relaxed (VASP's values are single points). A negative first layer wets. This method missed our own mark against measurements. In r²SCAN+rVV10 the first layer's sign gave the observed growth in 29 of 35 pairs, and wrongly said 'wets' in 1 and 'does not wet' in 5, while guessing that metals alone are wetted gets 29. Most of the latter misses are cobalt's. Real growth needn't be in equilibrium, and no nitride or carbide was among those pairs. On twelve of their own faces, metals' layers, which should be zero, were within 0.04 eV of it (about 1% of their cohesive energies). The smallest cell can hold a layer that isn't stable. "], "members": [{"member": "Ag", "note": "Its own record lists doubts.", "r²SCAN+rVV10": -0.64, "PBEsol": -0.61, "rev-vdW-DF2": -0.6, "RPBE": -0.55}, {"member": "Al", "note": "Its own record lists doubts.", "r²SCAN+rVV10": -2.61, "PBEsol": -2.46, "rev-vdW-DF2": -2.44, "RPBE": -2.23}, {"member": "Au", "note": "Its own record lists doubts.", "r²SCAN+rVV10": -0.49, "PBEsol": -0.5, "rev-vdW-DF2": -0.48, "RPBE": -0.46}, {"member": "Co", "note": "Its own record lists doubts.", "r²SCAN+rVV10": -0.45, "PBEsol": -0.02, "rev-vdW-DF2": -0.04, "RPBE": -0.09}, {"member": "Cu", "note": "Its own record lists doubts.", "r²SCAN+rVV10": -0.55, "PBEsol": -0.52, "rev-vdW-DF2": -0.53, "RPBE": -0.48}, {"member": "Fe", "note": "Its own record lists doubts.", "r²SCAN+rVV10": -0.84, "PBEsol": -0.41, "rev-vdW-DF2": -0.44, "RPBE": -0.49}, {"member": "Ir", "note": "Its own record lists doubts.", "r²SCAN+rVV10": 0.73, "PBEsol": 0.72, "rev-vdW-DF2": 0.69, "RPBE": 0.68}, {"member": "Nb", "note": "Its own record lists doubts.", "r²SCAN+rVV10": -1.1, "PBEsol": -0.9, "rev-vdW-DF2": -0.87, "RPBE": -0.77}, {"member": "Ni", "note": "Its own record lists doubts.", "r²SCAN+rVV10": -0.41, "PBEsol": -0.13, "rev-vdW-DF2": -0.16, "RPBE": -0.16}, {"member": "Os", "note": "Its own record lists doubts.", "r²SCAN+rVV10": 1.24, "PBEsol": 1.22, "rev-vdW-DF2": 1.19, "RPBE": 1.21}, {"member": "Pd", "note": "Its own record lists doubts.", "r²SCAN+rVV10": -0.29, "PBEsol": -0.3, "rev-vdW-DF2": -0.28, "RPBE": -0.27}, {"member": "Re", "note": "Its own record lists doubts.", "r²SCAN+rVV10": 0.84, "PBEsol": 0.84, "rev-vdW-DF2": 0.84, "RPBE": 0.91}, {"member": "Rh", "note": "Its own record lists doubts.", "r²SCAN+rVV10": 0.12, "PBEsol": 0.25, "rev-vdW-DF2": 0.24, "RPBE": 0.21}, {"member": "Ta", "note": "Its own record lists doubts.", "r²SCAN+rVV10": -0.93, "PBEsol": -0.78, "rev-vdW-DF2": -0.77, "RPBE": -0.66}, {"member": "Ti", "note": "Its own record lists doubts.", "r²SCAN+rVV10": -2.17, "PBEsol": -1.94, "rev-vdW-DF2": -1.91, "RPBE": -1.75}, {"member": "V", "note": "Its own record lists doubts.", "r²SCAN+rVV10": -1.18, "PBEsol": -0.86, "rev-vdW-DF2": -0.84, "RPBE": -0.79}, {"member": "W", "note": "Its own record lists doubts.", "r²SCAN+rVV10": 0.38, "PBEsol": 0.36, "rev-vdW-DF2": 0.36, "RPBE": 0.48}], "agreement": {"margin": 0.04, "PBEsol against r²SCAN+rVV10": {"on_each_member's_sign": {"agree": 16, "disagree": 0, "too_close_to_tell": 1}, "on_each_pair's_order": {"agree": 127, "disagree": 5, "too_close_to_tell": 4}, "mean_difference": 0.136, "mean_absolute_difference_as_percent_of_the_mean_size": 16.4, "mean_absolute_difference_in_changes_between_members_as_percent_of_their_mean_size": 15.7}, "rev-vdW-DF2 against r²SCAN+rVV10": {"on_each_member's_sign": {"agree": 16, "disagree": 0, "too_close_to_tell": 1}, "on_each_pair's_order": {"agree": 128, "disagree": 4, "too_close_to_tell": 4}, "mean_difference": 0.136, "mean_absolute_difference_as_percent_of_the_mean_size": 16.9, "mean_absolute_difference_in_changes_between_members_as_percent_of_their_mean_size": 15.9}, "RPBE against r²SCAN+rVV10": {"on_each_member's_sign": {"agree": 17, "disagree": 0}, "on_each_pair's_order": {"agree": 127, "disagree": 3, "too_close_to_tell": 6}, "mean_difference": 0.185, "mean_absolute_difference_as_percent_of_the_mean_size": 22.0, "mean_absolute_difference_in_changes_between_members_as_percent_of_their_mean_size": 16.8}}}, {"quantity": "layer 2's energy per atom over the bulk metal, in eV", "methods_and_checks": ["Slab DFT in our DFT code, on pseudomorphic layers in the face's smallest cell, whose stacking r²SCAN+rVV10 chose and each method relaxed (VASP's values are single points). A negative first layer wets. This method missed our own mark against measurements. In r²SCAN+rVV10 the first layer's sign gave the observed growth in 29 of 35 pairs, and wrongly said 'wets' in 1 and 'does not wet' in 5, while guessing that metals alone are wetted gets 29. Most of the latter misses are cobalt's. Real growth needn't be in equilibrium, and no nitride or carbide was among those pairs. On twelve of their own faces, metals' layers, which should be zero, were within 0.04 eV of it (about 1% of their cohesive energies). The smallest cell can hold a layer that isn't stable. "], "members": [{"member": "Ag", "note": "Its own record lists doubts.", "r²SCAN+rVV10": -0.05, "PBEsol": -0.03, "rev-vdW-DF2": -0.04, "RPBE": 0.01}, {"member": "Al", "note": "Its own record lists doubts.", "r²SCAN+rVV10": 0.09, "PBEsol": 0.07, "rev-vdW-DF2": 0.04, "RPBE": 0.12}, {"member": "Au", "note": "Its own record lists doubts.", "r²SCAN+rVV10": -0.06, "PBEsol": -0.04, "rev-vdW-DF2": -0.05, "RPBE": -0.03}, {"member": "Co", "note": "Its own record lists doubts.", "r²SCAN+rVV10": 0.77, "PBEsol": 0.77, "rev-vdW-DF2": 0.72, "RPBE": 0.68}, {"member": "Cu", "note": "Its own record lists doubts.", "r²SCAN+rVV10": 0.26, "PBEsol": 0.27, "rev-vdW-DF2": 0.19, "RPBE": 0.18}, {"member": "Fe", "note": "Its own record lists doubts.", "r²SCAN+rVV10": 0.62, "PBEsol": 0.76, "rev-vdW-DF2": 0.7, "RPBE": 0.62}, {"member": "Ir", "note": "Its own record lists doubts.", "r²SCAN+rVV10": 0.03, "PBEsol": 0.02, "rev-vdW-DF2": 0.03, "RPBE": 0.05}, {"member": "Nb", "note": "Its own record lists doubts.", "r²SCAN+rVV10": 0.34, "PBEsol": 0.26, "rev-vdW-DF2": 0.25, "RPBE": 0.31}, {"member": "Ni", "note": "Its own record lists doubts.", "r²SCAN+rVV10": 0.71, "PBEsol": 0.66, "rev-vdW-DF2": 0.59, "RPBE": 0.54}, {"member": "Os", "note": "Its own record lists doubts.", "r²SCAN+rVV10": 0.09, "PBEsol": 0.08, "rev-vdW-DF2": 0.1, "RPBE": 0.14}, {"member": "Pd", "note": "Its own record lists doubts.", "r²SCAN+rVV10": 0.0, "PBEsol": 0.03, "rev-vdW-DF2": 0.01, "RPBE": 0.01}, {"member": "Re", "note": "Its own record lists doubts.", "r²SCAN+rVV10": -0.02, "PBEsol": 0.0, "rev-vdW-DF2": 0.0, "RPBE": 0.02}, {"member": "Rh", "note": "Its own record lists doubts.", "r²SCAN+rVV10": 0.17, "PBEsol": 0.19, "rev-vdW-DF2": 0.18, "RPBE": 0.17}, {"member": "Ta", "note": "Its own record lists doubts.", "r²SCAN+rVV10": 0.42, "PBEsol": 0.32, "rev-vdW-DF2": 0.31, "RPBE": 0.38}, {"member": "Ti", "note": "Its own record lists doubts.", "r²SCAN+rVV10": 0.47, "PBEsol": 0.4, "rev-vdW-DF2": 0.4, "RPBE": 0.47}, {"member": "V", "note": "Its own record lists doubts.", "r²SCAN+rVV10": 0.44, "PBEsol": 0.6, "rev-vdW-DF2": 0.61, "RPBE": 0.58}, {"member": "W", "note": "Its own record lists doubts.", "r²SCAN+rVV10": 0.58, "PBEsol": 0.49, "rev-vdW-DF2": 0.48, "RPBE": 0.54}], "agreement": {"margin": 0.04, "PBEsol against r²SCAN+rVV10": {"on_each_member's_sign": {"agree": 12, "disagree": 0, "too_close_to_tell": 5}, "on_each_pair's_order": {"agree": 121, "disagree": 2, "too_close_to_tell": 13}, "mean_difference": -0.000588, "mean_absolute_difference_as_percent_of_the_mean_size": 16.6, "mean_absolute_difference_in_changes_between_members_as_percent_of_their_mean_size": 23.6}, "rev-vdW-DF2 against r²SCAN+rVV10": {"on_each_member's_sign": {"agree": 12, "disagree": 0, "too_close_to_tell": 5}, "on_each_pair's_order": {"agree": 118, "disagree": 2, "too_close_to_tell": 16}, "mean_difference": -0.02, "mean_absolute_difference_as_percent_of_the_mean_size": 19.1, "mean_absolute_difference_in_changes_between_members_as_percent_of_their_mean_size": 25.1}, "RPBE against r²SCAN+rVV10": {"on_each_member's_sign": {"agree": 12, "disagree": 0, "too_close_to_tell": 5}, "on_each_pair's_order": {"agree": 115, "disagree": 1, "too_close_to_tell": 20}, "mean_difference": -0.00412, "mean_absolute_difference_as_percent_of_the_mean_size": 16.2, "mean_absolute_difference_in_changes_between_members_as_percent_of_their_mean_size": 23.4}}}, {"quantity": "the first layer buried under the substrate's top one, over lying on it, in eV per atom", "methods_and_checks": ["Slab DFT in our DFT code, on pseudomorphic layers in the face's smallest cell, whose stacking r²SCAN+rVV10 chose and each method relaxed (VASP's values are single points). A negative first layer wets. This method missed our own mark against measurements. In r²SCAN+rVV10 the first layer's sign gave the observed growth in 29 of 35 pairs, and wrongly said 'wets' in 1 and 'does not wet' in 5, while guessing that metals alone are wetted gets 29. Most of the latter misses are cobalt's. Real growth needn't be in equilibrium, and no nitride or carbide was among those pairs. On twelve of their own faces, metals' layers, which should be zero, were within 0.04 eV of it (about 1% of their cohesive energies). The smallest cell can hold a layer that isn't stable. "], "members": [{"member": "Ag", "note": "Its own record lists doubts.", "r²SCAN+rVV10": 0.72, "PBEsol": 0.76, "rev-vdW-DF2": 0.72, "RPBE": 0.71}, {"member": "Al", "note": "Its own record lists doubts.", "r²SCAN+rVV10": 0.14, "PBEsol": 0.12, "rev-vdW-DF2": 0.08, "RPBE": -0.06}, {"member": "Au", "note": "Its own record lists doubts.", "r²SCAN+rVV10": 0.66, "PBEsol": 0.67, "rev-vdW-DF2": 0.65, "RPBE": 0.64}, {"member": "Co", "note": "Its own record lists doubts.", "r²SCAN+rVV10": 0.13, "PBEsol": 0.11, "rev-vdW-DF2": 0.08, "RPBE": 0.01}, {"member": "Cu", "note": "Its own record lists doubts.", "r²SCAN+rVV10": 0.29, "PBEsol": 0.37, "rev-vdW-DF2": 0.33, "RPBE": 0.24}, {"member": "Fe", "note": "Its own record lists doubts.", "r²SCAN+rVV10": 0.03, "PBEsol": 0.02, "rev-vdW-DF2": -0.02, "RPBE": -0.1}, {"member": "Ir", "note": "Its own record lists doubts.", "r²SCAN+rVV10": -0.4, "PBEsol": -0.44, "rev-vdW-DF2": -0.4, "RPBE": -0.38}, {"member": "Nb", "note": "Its own record lists doubts.", "r²SCAN+rVV10": -1.04, "PBEsol": -1.12, "rev-vdW-DF2": -1.16, "RPBE": -1.16}, {"member": "Ni", "note": "Its own record lists doubts.", "r²SCAN+rVV10": 0.23, "PBEsol": 0.25, "rev-vdW-DF2": 0.22, "RPBE": 0.15}, {"member": "Os", "note": "Its own record lists doubts.", "r²SCAN+rVV10": -0.66, "PBEsol": -0.72, "rev-vdW-DF2": -0.66, "RPBE": -0.64}, {"member": "Pd", "note": "Its own record lists doubts.", "r²SCAN+rVV10": 0.25, "PBEsol": 0.27, "rev-vdW-DF2": 0.24, "RPBE": 0.24}, {"member": "Re", "note": "Its own record lists doubts.", "r²SCAN+rVV10": -0.97, "PBEsol": -1.03, "rev-vdW-DF2": -0.97, "RPBE": -0.97}, {"member": "Rh", "note": "Its own record lists doubts.", "r²SCAN+rVV10": -0.09, "PBEsol": -0.16, "rev-vdW-DF2": -0.17, "RPBE": -0.14}, {"member": "Ta", "note": "Its own record lists doubts.", "r²SCAN+rVV10": -1.27, "PBEsol": -1.33, "rev-vdW-DF2": -1.33, "RPBE": -1.36}, {"member": "Ti", "note": "Its own record lists doubts.", "r²SCAN+rVV10": -0.64, "PBEsol": -0.71, "rev-vdW-DF2": -0.76, "RPBE": -0.81}, {"member": "V", "note": "Its own record lists doubts.", "r²SCAN+rVV10": -0.42, "PBEsol": -0.55, "rev-vdW-DF2": -0.56, "RPBE": -0.57}, {"member": "W", "note": "Its own record lists doubts.", "r²SCAN+rVV10": -1.16, "PBEsol": -1.21, "rev-vdW-DF2": -1.17, "RPBE": -1.19}], "agreement": {"margin": 0.04, "PBEsol against r²SCAN+rVV10": {"on_each_member's_sign": {"agree": 16, "disagree": 0, "too_close_to_tell": 1}, "on_each_pair's_order": {"agree": 131, "disagree": 0, "too_close_to_tell": 5}, "mean_difference": -0.0294, "mean_absolute_difference_as_percent_of_the_mean_size": 9.2, "mean_absolute_difference_in_changes_between_members_as_percent_of_their_mean_size": 8.1}, "rev-vdW-DF2 against r²SCAN+rVV10": {"on_each_member's_sign": {"agree": 16, "disagree": 0, "too_close_to_tell": 1}, "on_each_pair's_order": {"agree": 130, "disagree": 0, "too_close_to_tell": 6}, "mean_difference": -0.04, "mean_absolute_difference_as_percent_of_the_mean_size": 8.4, "mean_absolute_difference_in_changes_between_members_as_percent_of_their_mean_size": 7.8}, "RPBE against r²SCAN+rVV10": {"on_each_member's_sign": {"agree": 14, "disagree": 1, "too_close_to_tell": 2}, "on_each_pair's_order": {"agree": 128, "disagree": 0, "too_close_to_tell": 8}, "mean_difference": -0.07, "mean_absolute_difference_as_percent_of_the_mean_size": 14.0, "mean_absolute_difference_in_changes_between_members_as_percent_of_their_mean_size": 10.9}}}]}